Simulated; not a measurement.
{"material": "P6₃/mmc MgMoN₂(10-12) on P-4m2 Ga₂AsP(100) [zincblende (110)]", "family": "junctions of semiconductors and insulators", "design": {"substrate": "Ga2AsP", "film": "MgMoN2", "fit": 1}, "method": "One abrupt interface between two stoichiometric slabs in vacuum, at 0 K, with the film strained to the substrate. Indices are on the axes of each space group's standard setting. Each crystal was relaxed beforehand in r²SCAN+rVV10 in VASP. The learned potential PET-MAD ranked its faces and endings, and with D3 chose the arrangement, and but for magnetic metals and some other magnets set the film's thinning and inner displacements and each slab's far face, which DFT holds as they are. r²SCAN+rVV10 in our DFT code (PAW, 480 eV, dipole correction) relaxed up to 6 Å on each side of the interface, and the same atoms of each slab alone, for up to three pairs of endings. The values are those of the pair with the highest work of separation less the cost of its two cuts, which is the potential's less what the bare slabs gain in DFT. Band edges are those of the unstrained bulk crystals in HSE06, plus any spin–orbit shift from r²SCAN in VASP, lined up by the atoms' potentials in each slab's middle, and followed to the interface along any field there.", "check_against_measurements": {"summary": "The valence offsets were compared with published measurements on 103 pairs, whatever face was measured, and the conduction offsets on 40, many of them derived from measured gaps. They were 0.91 and 0.93 eV off (root mean square). Half of the valence offsets were within 0.38 eV, but 19 missed by over 1 eV, and the worst by 3.9 eV. Sorted afterwards, those with a face that is said to be made neutral by a partly filled plane, or with a warning of a field, did no better than predicting no change, and those with a gap of over 6 eV were about 1.2 eV off. The work and the dipole are unchecked. About a fifth of the library was added after this comparison: most of its magnets, ordered alloys and semimetals, every crystal of over 24 atoms, and those with Pr, Nd or a noble gas.", "properties": {"valence offset": {"bar": "missed, with a mean error in a change of 0.92 eV, against a bar of 0.35 and 1.76 for predicting no change", "least_change_taken_as_resolved": "0.95 eV"}, "conduction offset": {"bar": "missed, with a mean error in a change of 0.70 eV, against a bar of 0.35 and 1.42 for predicting no change", "least_change_taken_as_resolved": "0.95 eV"}}}, "warnings": ["Under this face, Ga₂AsP's ordered cell has planes with unlike shares of As and P, where a random alloy's are alike. So its bare levels and the values belong to this ordering and ending, and needn't be the alloy's.", "Ga₂AsP is a small ordered cell, which stands for a crystal whose mixed atoms are usually disordered. Its gap and band edges may differ from a random one's by a few tenths of an eV.", "Nothing tests how far the two crystals would react in time, or whether this interface could be grown. Other faces, endings or oxygen contents can give very different values."], "caution": "Some of these results are doubtful; see the notes after them.", "substrate": {"formula": "Ga2AsP", "space_group": "P-4m2", "lattice_lengths_A": [3.912, 3.912, 5.561], "face": "(100)", "cells_in_the_ending": 1, "outer_planes_before_relaxing": "GaP, GaAs at 2.0 Å", "on_the_relaxed_bare_face": "each element's outermost atom lies at a depth of 0.0 Å for P, 0.5 Å for Ga and 2.1 Å for As", "hse06_gap_eV": 1.76, "r2scan_rvv10_gap_without_spin_orbit_coupling_eV": 1.45, "spin_orbit_coupling_included": true, "bare_ionisation_energy_eV": 5.4, "bare_electron_affinity_eV": 3.64}, "film": {"formula": "MgMoN2", "space_group": "P6_3/mmc", "lattice_lengths_A": [2.906, 2.906, 10.504], "face": "(10-12)", "cells_in_the_ending": 1, "outer_planes_before_relaxing": "N, MoN at 1.1 Å, Mg₂N at 1.4 Å, Mo at 1.7 Å", "on_the_relaxed_bare_face": "each element's outermost atom lies at a depth of 0.0 Å for N, 1.0 Å for Mo and 1.0 Å for Mg", "note": "The lattice lengths are the unstrained crystal's, and the bare levels the strained film's.", "hse06_gap_eV": 1.28, "r2scan_rvv10_gap_without_spin_orbit_coupling_eV": 0.87, "spin_orbit_coupling_included": true, "bare_ionisation_energy_eV": 4.65, "bare_electron_affinity_eV": 3.37}, "fit": "2 cells of MgMoN₂(10-12) on 3 of Ga₂AsP(100), with [1-210] along [001], in 65.3 Å² and 232 atoms; the film is strained by +0.8% and −4.3% in the plane and +1.2% along its normal", "values": {"valence_offset_eV": 1.19, "conduction_offset_eV": 0.71, "work_of_separation_J_per_m2": 1.42, "shortest_distance_across_A": 1.64, "interface_dipole_eV": 0.44, "alignment": "staggered (type II), with the lower conduction edge in Ga₂AsP and the higher valence edge in MgMoN₂"}, "standard_errors": {"valence_offset_eV": 0.2, "conduction_offset_eV": 0.2, "interface_dipole_eV": 0.2}, "definitions": {"valence_offset_eV": "The film's valence edge less the substrate's.", "conduction_offset_eV": "The film's conduction edge less the substrate's.", "work_of_separation_J_per_m2": "The energy to part the interface into two relaxed slabs, with the film still strained.", "shortest_distance_across_A": "The shortest distance between an atom of the substrate and one of the film.", "interface_dipole_eV": "How far joining raises the film's levels against the substrate's, from where a common vacuum level puts them.", "standard_errors": "Rough allowances for tied endings, a field in a slab, charge in r²SCAN's bands or a semimetal's gap on the k-mesh. They aren't statistical, and leave out the method's own error."}, "search": ["the learned potential PET-MAD, with D3's dispersion, relaxed 32 placings of 2 pairs of endings, and has a work of separation of 1.31 J/m² for this one", "Ga₂AsP ends, before relaxing and in one cell of its face, in GaP, GaAs at 2.0 Å", "MgMoN₂ ends, before relaxing and in one cell of its face, in N, MoN at 1.1 Å, Mg₂N at 1.4 Å, Mo at 1.7 Å", "Ga₂AsP's indices are on its ordered cell's axes, and its (100) is the (110) face of its parent zincblende"], "other_endings": ["in the same DFT with Ga₂AsP ending in GaAs, GaP at 2.0 Å, which ranks 0.36 J/m² behind: valence offset +0.72 eV, conduction offset +0.24 eV, dipole −0.02 eV and work of separation 1.06 J/m², with a bare ionisation energy of 5.39 eV for Ga₂AsP and N–As nearest across (its joined cell's furthest atom, of As, moved 0.48 Å; less sure, for next to no gap in the joined cell and states deep in a bare slab's gap)"], "bonding": "shortest distance across 1.64 Å (N–P, the film's atom first); contacts within 1.17 times their covalent radii and 0.7 Å of both atoms' shortest: N–P 3.1 per nm² at 1.64–1.67 Å, N–Ga 1.5 per nm² at 1.99 Å, Mo–Ga 1.5 per nm² at 2.53 Å, Mg–Ga 1.5 per nm² at 2.62 Å, Mg–P 3.1 per nm² at 2.79–2.82 Å", "structure": {"cell_A": [[0.0, 5.561, 0.0], [-11.737, 0.0, 0.0], [0.0, 0.0, 60.48]], "symbols": "Ga As Ga P Ga As Ga P Ga As Ga P Ga As Ga P Ga As Ga P Ga As Ga P Ga As Ga P Ga As Ga P Ga As Ga P Ga As Ga P Ga As Ga P Ga As Ga P Ga As Ga P Ga As Ga P Ga As Ga P Ga As Ga P Ga As Ga P Ga As Ga P N Mo N Mg Mg N Mo N N Mo N Mg Mg N Mo N N Mo N Mg Mg N Mo N N Mo N Mg Mg N Mo N N Mo N Mg Mg N Mo N N Mo N Mg Mg N Mo N N Mo N Mg Mg N Mo N N Mo N Mg Mg N Mo N N Mo N Mg Mg N Mo N N Mo N Mg Mg N Mo N N Mo N Mg Mg N Mo N N Mo N Mg Mg N Mo N N Mo N Mg Mg N Mo N N Mo N Mg Mg N Mo N N Mo N Mg Mg N Mo N N Mo N Mg Mg N Mo N N Mo N Mg Mg N Mo N N Mo N Mg Mg N Mo N N Mo N Mg Mg N Mo N N Mo N Mg Mg N Mo N", "substrate_atoms": 72, "positions_from_the_learned_potential_A": [[-5.87, 4.55, 7.92], [-7.82, 0.17, 7.18], [-7.82, 1.43, 9.31], [-5.86, 2.78, 9.45], [-5.86, 4.15, 11.4], [-7.82, 0.04, 11.35], [-7.82, 1.44, 13.33], [-5.87, 2.78, 13.33], [-5.87, 4.12, 15.29], [-7.82, 0.0, 15.29], [-7.82, 1.44, 17.24], [-5.87, 2.78, 17.24], [-5.87, 4.12, 19.2], [-7.82, 0.0, 19.2], [-7.82, 1.44, 21.16], [-5.87, 2.78, 21.16], [-5.87, 4.12, 23.11], [-7.82, 0.0, 23.11], [-7.85, 1.42, 25.06], [-5.89, 2.75, 25.01], [-5.94, 4.1, 26.91], [-7.9, 5.56, 27.04], [-7.98, 1.72, 28.72], [-6.03, 2.87, 28.86], [-1.96, 4.55, 7.92], [-3.91, 0.17, 7.18], [-3.91, 1.43, 9.31], [-1.95, 2.78, 9.45], [-1.95, 4.15, 11.4], [-3.91, 0.04, 11.35], [-3.91, 1.44, 13.33], [-1.96, 2.78, 13.33], [-1.96, 4.12, 15.29], [-3.91, 0.0, 15.29], [-3.91, 1.44, 17.24], [-1.96, 2.78, 17.24], [-1.96, 4.12, 19.2], [-3.91, 0.0, 19.2], [-3.91, 1.44, 21.16], [-1.96, 2.78, 21.16], [-1.96, 4.12, 23.11], [-3.91, 0.0, 23.11], [-3.91, 1.43, 25.06], [-1.95, 2.77, 25.1], [-1.93, 4.1, 27.05], [-3.94, 5.48, 26.99], [-4.19, 1.38, 28.89], [-1.81, 3.18, 29.31], [-9.78, 4.55, 7.92], [-11.74, 0.17, 7.18], [-11.73, 1.43, 9.31], [-9.78, 2.78, 9.45], [-9.78, 4.15, 11.4], [-11.73, 0.04, 11.35], [0.0, 1.44, 13.33], [-9.78, 2.78, 13.33], [-9.78, 4.12, 15.29], [0.0, 0.0, 15.29], [0.0, 1.44, 17.24], [-9.78, 2.78, 17.24], [-9.78, 4.12, 19.2], [0.0, 0.0, 19.2], [0.0, 1.44, 21.16], [-9.78, 2.78, 21.16], [-9.78, 4.12, 23.11], [0.0, 0.0, 23.11], [-11.73, 1.42, 25.07], [-9.79, 2.76, 25.06], [-9.82, 4.1, 27.01], [-11.72, 0.01, 27.07], [-11.17, 1.18, 29.12], [-9.8, 3.07, 29.21], [-8.96, 0.29, 53.3], [-7.51, 0.28, 52.29], [-5.96, 4.45, 52.31], [-4.37, 0.28, 52.13], [-10.14, 4.46, 52.22], [-2.74, 4.46, 51.93], [-1.32, 0.28, 51.49], [-8.2, 4.45, 50.94], [-11.04, 0.28, 50.77], [-6.28, 4.45, 50.05], [-4.76, 0.28, 49.92], [-3.23, 4.46, 49.74], [-9.09, 0.28, 49.72], [-1.6, 0.28, 49.55], [-0.04, 4.45, 49.37], [-7.08, 0.28, 48.75], [-9.89, 4.45, 48.38], [-5.19, 0.28, 47.82], [-3.66, 4.46, 47.64], [-2.07, 0.28, 47.45], [-7.94, 4.45, 47.45], [-0.49, 4.45, 47.26], [-10.69, 0.28, 47.06], [-6.0, 4.45, 46.51], [-8.79, 0.29, 46.09], [-4.09, 4.45, 45.54], [-2.56, 0.29, 45.34], [-0.98, 4.45, 45.15], [-6.84, 0.28, 45.15], [-11.13, 0.28, 44.96], [-9.59, 4.45, 44.76], [-4.9, 0.28, 44.21], [-7.69, 4.46, 43.79], [-3.0, 0.28, 43.24], [-1.47, 4.46, 43.04], [-11.62, 0.28, 42.85], [-5.75, 4.45, 42.85], [-10.03, 4.45, 42.67], [-8.5, 0.28, 42.47], [-3.81, 4.45, 41.91], [-6.6, 0.29, 41.5], [-1.9, 4.45, 40.94], [-0.37, 0.29, 40.75], [-10.52, 4.45, 40.56], [-4.65, 0.28, 40.56], [-8.94, 0.28, 40.37], [-7.4, 4.45, 40.17], [-2.71, 0.28, 39.62], [-5.5, 1.68, 39.2], [-0.81, 0.28, 38.65], [-11.01, 4.46, 38.45], [-9.43, 0.28, 38.26], [-3.56, 4.45, 38.26], [-7.84, 1.67, 38.07], [-6.31, 0.28, 37.87], [-1.61, 4.45, 37.32], [-4.4, 0.29, 36.9], [-11.45, 1.67, 36.35], [-9.91, 0.29, 36.15], [-8.33, 4.45, 35.96], [-2.46, 0.28, 35.96], [-6.75, 0.28, 35.79], [-5.22, 4.46, 35.6], [-0.51, 0.29, 35.03], [-3.31, 1.67, 34.65], [-10.35, 0.28, 34.04], [-8.81, 4.46, 33.84], [-7.21, 0.27, 33.64], [-1.35, 4.46, 33.71], [-5.65, 1.67, 33.51], [-4.12, 0.28, 33.34], [-11.13, 4.46, 32.71], [-2.21, 0.29, 32.39], [-9.22, 1.68, 31.82], [-7.75, 0.28, 31.43], [-6.17, 4.42, 31.14], [-0.32, 0.27, 31.38], [-4.55, 0.28, 31.18], [-3.04, 4.45, 31.14], [-1.1, 1.81, 29.98], [-8.96, 3.07, 53.3], [-7.51, 3.06, 52.29], [-5.96, 1.67, 52.31], [-4.37, 3.07, 52.13], [-10.14, 1.68, 52.22], [-2.74, 1.67, 51.93], [-1.32, 3.06, 51.49], [-8.2, 1.67, 50.94], [-11.04, 3.06, 50.77], [-6.28, 1.67, 50.05], [-4.76, 3.06, 49.92], [-3.23, 1.67, 49.74], [-9.09, 3.06, 49.72], [-1.6, 3.06, 49.55], [-0.04, 1.67, 49.37], [-7.08, 3.06, 48.75], [-9.89, 1.67, 48.38], [-5.19, 3.06, 47.82], [-3.66, 1.68, 47.64], [-2.07, 3.06, 47.45], [-7.94, 1.67, 47.45], [-0.49, 1.67, 47.26], [-10.69, 3.06, 47.06], [-6.0, 1.67, 46.51], [-8.79, 3.07, 46.09], [-4.09, 1.67, 45.54], [-2.56, 3.07, 45.34], [-0.98, 1.67, 45.15], [-6.84, 3.06, 45.15], [-11.13, 3.06, 44.96], [-9.59, 1.67, 44.76], [-4.9, 3.06, 44.21], [-7.69, 1.68, 43.79], [-3.0, 3.06, 43.24], [-1.47, 1.68, 43.04], [-11.62, 3.06, 42.85], [-5.75, 1.67, 42.85], [-10.03, 1.67, 42.67], [-8.5, 3.06, 42.47], [-3.81, 1.67, 41.91], [-6.6, 3.07, 41.5], [-1.9, 1.67, 40.94], [-0.37, 3.07, 40.75], [-10.52, 1.67, 40.56], [-4.65, 3.06, 40.56], [-8.94, 3.06, 40.37], [-7.4, 1.67, 40.17], [-2.71, 3.06, 39.62], [-5.5, 4.46, 39.2], [-0.81, 3.06, 38.65], [-11.01, 1.68, 38.45], [-9.43, 3.06, 38.26], [-3.56, 1.67, 38.26], [-7.84, 4.45, 38.07], [-6.31, 3.06, 37.87], [-1.61, 1.67, 37.32], [-4.4, 3.07, 36.9], [-11.45, 4.45, 36.35], [-9.91, 3.07, 36.15], [-8.33, 1.67, 35.96], [-2.46, 3.06, 35.96], [-6.75, 3.06, 35.79], [-5.22, 1.67, 35.6], [-0.51, 3.06, 35.04], [-3.31, 4.46, 34.65], [-10.35, 3.06, 34.05], [-8.81, 1.65, 33.83], [-7.2, 3.07, 33.68], [-1.35, 1.69, 33.69], [-5.64, 4.46, 33.51], [-4.11, 3.07, 33.35], [-11.14, 1.67, 32.71], [-2.19, 3.1, 32.41], [-9.19, 4.42, 31.83], [-7.73, 3.05, 31.65], [-6.14, 1.68, 31.36], [-0.2, 3.1, 31.4], [-4.53, 3.07, 31.34], [-3.02, 1.7, 31.1], [-1.21, 4.47, 30.11]], "relaxed_positions_A": [[-5.87, 4.55, 7.92], [-7.82, 0.17, 7.18], [-7.82, 1.43, 9.31], [-5.86, 2.78, 9.45], [-5.86, 4.15, 11.4], [-7.82, 0.04, 11.35], [-7.82, 1.44, 13.33], [-5.87, 2.78, 13.33], [-5.87, 4.12, 15.29], [-7.82, 0.0, 15.29], [-7.82, 1.44, 17.24], [-5.87, 2.78, 17.24], [-5.87, 4.12, 19.2], [-7.82, 0.0, 19.2], [-7.82, 1.44, 21.16], [-5.87, 2.78, 21.16], [-5.87, 4.12, 23.11], [-7.82, 0.0, 23.11], [-7.84, 1.44, 25.05], [-5.87, 2.75, 25.01], [-5.92, 4.13, 26.89], [-7.88, 5.57, 27.02], [-7.92, 1.83, 28.61], [-5.96, 2.94, 28.88], [-1.96, 4.55, 7.92], [-3.91, 0.17, 7.18], [-3.91, 1.43, 9.31], [-1.95, 2.78, 9.45], [-1.95, 4.15, 11.4], [-3.91, 0.04, 11.35], [-3.91, 1.44, 13.33], [-1.96, 2.78, 13.33], [-1.96, 4.12, 15.29], [-3.91, 0.0, 15.29], [-3.91, 1.44, 17.24], [-1.96, 2.78, 17.24], [-1.96, 4.12, 19.2], [-3.91, 0.0, 19.2], [-3.91, 1.44, 21.16], [-1.96, 2.78, 21.16], [-1.96, 4.12, 23.11], [-3.91, 0.0, 23.11], [-3.89, 1.42, 25.09], [-1.94, 2.78, 25.1], [-1.9, 4.07, 27.11], [-3.91, 5.49, 27.05], [-4.13, 1.44, 28.92], [-1.78, 3.22, 29.41], [-9.78, 4.55, 7.92], [-11.74, 0.17, 7.18], [-11.73, 1.43, 9.31], [-9.78, 2.78, 9.45], [-9.78, 4.15, 11.4], [-11.73, 0.04, 11.35], [0.0, 1.44, 13.33], [-9.78, 2.78, 13.33], [-9.78, 4.12, 15.29], [0.0, 0.0, 15.29], [0.0, 1.44, 17.24], [-9.78, 2.78, 17.24], [-9.78, 4.12, 19.2], [0.0, 0.0, 19.2], [0.0, 1.44, 21.16], [-9.78, 2.78, 21.16], [-9.78, 4.12, 23.11], [0.0, 0.0, 23.11], [-11.73, 1.42, 25.09], [-9.79, 2.76, 25.03], [-9.8, 4.07, 26.99], [-11.7, 0.01, 27.08], [-11.15, 1.19, 29.15], [-9.75, 3.09, 29.17], [-8.99, 0.37, 53.41], [-7.54, 0.37, 52.41], [-5.99, 4.54, 52.43], [-4.4, 0.37, 52.24], [-10.18, 4.54, 52.34], [-2.77, 4.54, 52.05], [-1.35, 0.37, 51.61], [-8.23, 4.54, 51.06], [-11.07, 0.37, 50.89], [-6.31, 4.54, 50.17], [-4.79, 0.37, 50.04], [-3.26, 4.54, 49.85], [-9.13, 0.37, 49.84], [-1.63, 0.37, 49.67], [-0.07, 4.54, 49.49], [-7.11, 0.37, 48.87], [-9.92, 4.54, 48.49], [-5.22, 0.37, 47.94], [-3.69, 4.55, 47.75], [-2.1, 0.37, 47.57], [-7.97, 4.54, 47.57], [-0.52, 4.54, 47.38], [-10.72, 0.37, 47.18], [-6.03, 4.54, 46.63], [-8.82, 0.38, 46.21], [-4.13, 4.54, 45.65], [-2.59, 0.37, 45.46], [-1.01, 4.54, 45.27], [-6.88, 0.37, 45.27], [-11.16, 0.37, 45.08], [-9.63, 4.54, 44.88], [-4.93, 0.37, 44.33], [-7.72, 4.55, 43.91], [-3.03, 0.37, 43.36], [-1.5, 4.55, 43.16], [-11.65, 0.37, 42.97], [-5.78, 4.54, 42.97], [-10.06, 4.54, 42.79], [-8.53, 0.37, 42.59], [-3.84, 4.54, 42.03], [-6.63, 0.38, 41.61], [-1.93, 4.54, 41.06], [-0.4, 0.37, 40.86], [-10.55, 4.54, 40.68], [-4.68, 0.37, 40.67], [-8.97, 0.37, 40.49], [-7.43, 4.54, 40.29], [-2.74, 0.37, 39.74], [-5.53, 1.77, 39.32], [-0.84, 0.37, 38.76], [-11.04, 4.55, 38.57], [-9.46, 0.37, 38.38], [-3.59, 4.54, 38.38], [-7.87, 1.76, 38.19], [-6.34, 0.37, 37.99], [-1.65, 4.54, 37.44], [-4.44, 0.38, 37.02], [-11.48, 1.76, 36.47], [-9.95, 0.37, 36.27], [-8.36, 4.54, 36.08], [-2.49, 0.37, 36.08], [-6.78, 0.37, 35.89], [-5.24, 4.54, 35.7], [-0.55, 0.37, 35.14], [-3.33, 1.76, 34.74], [-10.38, 0.37, 34.16], [-8.82, 4.55, 33.95], [-7.22, 0.36, 33.74], [-1.37, 4.55, 33.8], [-5.67, 1.75, 33.6], [-4.15, 0.37, 33.42], [-11.15, 4.55, 32.81], [-2.22, 0.39, 32.45], [-9.21, 1.77, 31.96], [-7.76, 0.36, 31.51], [-6.18, 4.5, 31.19], [-0.34, 0.36, 31.47], [-4.59, 0.35, 31.28], [-3.06, 4.56, 31.18], [-1.02, 1.9, 30.08], [-8.99, 3.15, 53.41], [-7.54, 3.15, 52.41], [-5.99, 1.76, 52.43], [-4.4, 3.15, 52.24], [-10.18, 1.76, 52.34], [-2.77, 1.76, 52.05], [-1.35, 3.15, 51.61], [-8.23, 1.76, 51.06], [-11.07, 3.15, 50.89], [-6.31, 1.76, 50.17], [-4.79, 3.15, 50.04], [-3.26, 1.76, 49.85], [-9.13, 3.15, 49.84], [-1.63, 3.15, 49.67], [-0.07, 1.76, 49.49], [-7.11, 3.15, 48.87], [-9.92, 1.76, 48.49], [-5.22, 3.15, 47.94], [-3.69, 1.77, 47.75], [-2.1, 3.15, 47.57], [-7.97, 1.76, 47.57], [-0.52, 1.76, 47.38], [-10.72, 3.15, 47.18], [-6.03, 1.76, 46.63], [-8.82, 3.16, 46.21], [-4.13, 1.76, 45.65], [-2.59, 3.16, 45.46], [-1.01, 1.76, 45.27], [-6.88, 3.15, 45.27], [-11.16, 3.15, 45.08], [-9.63, 1.76, 44.88], [-4.93, 3.15, 44.33], [-7.72, 1.77, 43.91], [-3.03, 3.15, 43.36], [-1.5, 1.77, 43.16], [-11.65, 3.15, 42.97], [-5.78, 1.76, 42.97], [-10.06, 1.76, 42.79], [-8.53, 3.15, 42.59], [-3.84, 1.76, 42.03], [-6.63, 3.16, 41.61], [-1.93, 1.76, 41.06], [-0.4, 3.16, 40.86], [-10.55, 1.76, 40.68], [-4.68, 3.15, 40.67], [-8.97, 3.15, 40.49], [-7.43, 1.76, 40.29], [-2.74, 3.15, 39.74], [-5.53, 4.55, 39.32], [-0.84, 3.15, 38.76], [-11.04, 1.77, 38.57], [-9.46, 3.15, 38.38], [-3.59, 1.76, 38.38], [-7.87, 4.54, 38.19], [-6.34, 3.15, 37.99], [-1.65, 1.76, 37.44], [-4.44, 3.16, 37.02], [-11.48, 4.54, 36.47], [-9.95, 3.16, 36.27], [-8.36, 1.76, 36.08], [-2.49, 3.15, 36.08], [-6.78, 3.15, 35.9], [-5.24, 1.76, 35.7], [-0.54, 3.15, 35.14], [-3.33, 4.55, 34.74], [-10.38, 3.15, 34.17], [-8.83, 1.75, 33.96], [-7.21, 3.16, 33.78], [-1.38, 1.78, 33.79], [-5.66, 4.54, 33.61], [-4.13, 3.15, 33.43], [-11.16, 1.76, 32.81], [-2.21, 3.19, 32.48], [-9.2, 4.5, 31.94], [-7.74, 3.14, 31.72], [-6.16, 1.76, 31.44], [-0.15, 3.19, 31.48], [-4.54, 3.14, 31.41], [-3.03, 1.77, 31.18], [-1.21, 4.56, 30.16]], "largest_force_eV_per_A": 0.062}, "notes_on_the_results": {"warnings": ["Alone, the slab of MgMoN₂ has states deep in its gap, as a face that isn't fully reconstructed does. Its bare levels, the dipole and the work may therefore be far from a real surface's, and so may the line-up where the crystals hardly bond.", "In r²SCAN's narrower gaps the two crystals' bands overlap, so charge that passes between them may make the offsets too small."]}, "run_times": ["structure search with the learned potential PET-MAD and D3 (232 atoms): 529 s on 16 vCPUs (AMD EPYC).", "r²SCAN+rVV10 potentials and edges of a bulk crystal in our DFT code, 2 runs (4 to 8 atoms): 4 to 7 s each on 16 vCPUs (AMD EPYC, Intel Xeon).", "HSE06 band edges of a bulk crystal in our DFT code, 2 runs (4 to 8 atoms): 5 to 6 s each on 16 vCPUs (AMD EPYC).", "r²SCAN+rVV10 relaxation of a slab in our DFT code, 5 runs (72 to 232 atoms): 64 to 3,363 s each on 16 vCPUs (AMD EPYC, Intel Xeon).", "r²SCAN+rVV10 single point of a slab in our DFT code, 5 runs (72 to 232 atoms): 35 to 404 s each on 16 vCPUs (AMD EPYC)."]}